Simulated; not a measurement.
{"formula": "MgTa2O6", "space_group": "Pbcn", "property": "Bader charges", "method": {"name": "r²SCAN, with Bader's analysis of the density", "program": "our DFT code", "known_error": "In our tests on over 100 crystals, our DFT code's and VASP's mean charges of an element differed by 0.01 e in the median, and by about 0.3 e at most, in perchlorates, where our DFT code's match a calculation with all the electrons."}, "notes": ["A Bader charge is not an oxidation state: in a salt it's usually smaller, and in an alloy it also counts how the atoms share the space.", "Our own script averages the atoms' charges, and gives any maximum of the density on a bond between two like atoms of a non-metal or metalloid to those atoms.", "The values leave out spin–orbit coupling.", "The remaining notes are on the crystal's structure and ground state.", "In a wide-gap oxide of Ti, V, Nb, Ta, Mo or W, the gap in r²SCAN is typically 0 to 15% below the measured edge of absorption, by our tests."], "values": {"mean_charges_e": {"Mg": 1.78, "Ta": 3.0, "O": -1.3}, "mean_basin_volumes_Å3": {"Mg": 4.7, "Ta": 9.3, "O": 13.1}}, "structure": {"cell": {"a": 14.19, "b": 5.713, "c": 5.038}, "sites": [["Mg", "4c", 0, 0.1606, 0.25], ["Ta", "8d", 0.1598, 0.3215, 0.7424], ["O", "8d", 0.0793, 0.1155, 0.5902], ["O", "8d", 0.0962, 0.3952, 0.0712], ["O", "8d", 0.2442, 0.3745, 0.4176]], "relaxed_in": "r²SCAN", "starting_structure": "a guess, made by putting other elements into another crystal's structure, and relaxing or resizing it with learned potentials"}, "ground_state": {"method": "r²SCAN", "program": "our DFT code", "energy_above_hull_meV_per_atom": 0, "magnetic_order": "none"}, "run_times": {"this_property": ["Our DFT code, r²SCAN single point with Bader charges (36 atoms, 100 k-points): 20 s on 16 vCPUs (AMD EPYC)."]}}